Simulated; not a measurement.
{"formula": "LiBa3TaO6", "space_group": "R-3c", "property": "elastic stiffness", "method": {"name": "r²SCAN, from the stresses under strains of about 1% with the atoms relaxed, at 0 K", "program": "dft", "known_error": "In our tests of r²SCAN on semiconductors and insulators without moments, the bulk modulus was typically 6% from the measured one (167 crystals), and the shear modulus 4%, mostly too high (57)."}, "notes": ["The constants are the independent ones, in Voigt's notation, with x along a and y in the plane of a and b.", "The first three moduli are a polycrystal's, as Hill's means of Reuss's and Voigt's bounds, and they give the sound speeds and the Debye temperature. The hydrostatic bulk modulus is a single crystal's, in the limit of zero pressure. The minimum conductivity is Cahill's estimate of what vibrations alone would carry in the same solid fully disordered, at high temperature, and isn't the crystal's.", "An elastically stable crystal can still have unstable vibrations.", "The values leave out spin–orbit coupling.", "The remaining notes are on the crystal's structure and ground state.", "In a wide-gap oxide of Ti, V, Nb, Ta, Mo or W, the gap in r²SCAN is typically 0 to 15% below the measured edge of absorption, by our tests."], "caution": "Some of these results are doubtful; see the notes after them.", "structure": {"cell": {"a": 10.331, "c": 11.512}, "sites": [["Li", "6a", 0, 0, 0.25], ["Ba", "18e", 0.3517, 0, 0.25], ["Ta", "6b", 0, 0, 0], ["O", "36f", 0.0204, 0.1661, 0.3973]], "relaxed_in": "r²SCAN", "starting_structure": "a guess, made by putting other elements into another crystal's structure, and relaxing or resizing it with learned potentials"}, "values": {"bulk_modulus_GPa": 92.7, "shear_modulus_GPa": 31.3, "young_modulus_GPa": 84.5, "poisson_ratio": 0.35, "elastically_stable": true, "elastic_constants_GPa": {"C11": 170, "C12": 86.4, "C13": 46.4, "C33": 147, "C44": 18.7, "C14": -8.9}, "density_g_per_cm3": 6.52, "hydrostatic_bulk_modulus_GPa": 91.5, "bulk_modulus_bounds_GPa": [91.5, 93.9], "shear_modulus_bounds_GPa": [26.4, 36.3], "universal_anisotropy_index": 1.9, "bulk_over_shear_modulus": 2.96, "young_moduli_along_x_y_z_GPa": [113, 113, 130], "linear_compressibilities_along_x_y_z_per_TPa": [3.01, 3.01, 4.91], "longitudinal_sound_speed_km_per_s": 4.54, "transverse_sound_speed_km_per_s": 2.19, "mean_sound_speed_km_per_s": 2.46, "debye_temperature_K": 290, "minimum_lattice_thermal_conductivity_W_per_m_K": 0.78}, "ground_state": {"method": "r²SCAN", "program": "dft", "energy_above_hull_meV_per_atom": 0, "magnetic_order": "none"}, "notes_on_the_results": {"notes": ["The crystal is so anisotropic that its polycrystal's shear modulus, and what follows from that, is only a rough guide."]}, "run_times": {"this_property": ["r²SCAN relaxation in a fixed cell for the elastic constants, 5 runs (22 atoms, 54 k-points): from 7 s (2 steps) to 32 s (6 steps) on 16 vCPUs (Intel Xeon), summing to 1.8 min."]}}